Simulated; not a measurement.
{"title": "Ordered monolayers of R–SH (R = undec-10-enyl) on bare Ag(111)", "method": "Plane-wave PAW DFT in VASP 6.6.1, at 0 K with no vibrations. rev-vdW-DF2 relaxed the structures, and r²SCAN+rVV10, optB88-vdW and BEEF-vdW are single points on those. The three vdW-DFs use VASP's recommended PAW datasets at 500 eV, and r²SCAN+rVV10 harder ones at 600 eV. The single points have real-space projectors, a dipole correction and on a metal a finer mesh of k-points than the relaxations. Smearing is Gaussian, of 0.15 eV on a metal and otherwise 0.03, and energies are extrapolated to none. At each density, rigid molecules with extended chains were packed from random starts, the learned potential PET-MAD-S with D3 relaxed and varied the best of those, and DFT relaxed the lowest few. The free molecule is the lowest of up to four conformers, with its chain extended.", "known_errors": "This kind of calculation missed our marks against measured monolayers, each of which was compared at its measured density, or else at the one with the lowest energy per molecule. For 33 layers the change of work function was off by 0.5 to 0.6 eV (69 to 87%, by the functional), mostly too negative, which is about as poor as guessing one value. Only 8 of those were measured from a clean face, and there rev-vdW-DF2 was off by 0.4 eV (56%). The tilts of 22 were off by 23° (109%), mostly too large. The thicknesses of 13 were off by 18%, and the densities of 18 by 19%, both mostly too small. The energies are unchecked. A second, harder search of 55 random layers found a packing over 0.1 eV lower for 3 of them, by up to 0.3 eV (16%). It moved their changes of work function, which depend strongly on the packing, by about 0.14 eV (12%) on average, and by up to 1.6 eV. Finer k-points moved 16 layers' energies by at most 0.02 eV (0.3% on average). The layer is a perfect crystal with at most three molecules in its cell, on a flat face. So small a cell can space the heads unevenly, which overstates a layer's crowding. A real layer has disordered chains, domains and pinholes, and may rebuild the face, as thiolates do on Cu, Ag and Au by binding adatoms. The search started from the stated form of the head, with acidic protons free to move, so another form may be lower. No barrier to forming the layer, or to its falling apart, was calculated. The energies leave out the entropy that a gas loses on binding, and any solvent, so they don't by themselves say which density forms. ", "face": {"name": "bare Ag(111)", "made": "The slab was cut from the bulk crystal, with 4 atomic layers. The lowest 2 are held at the bulk's places. It keeps the lattice constants of r²SCAN+rVV10, and was relaxed again in each layer's own cell."}, "molecule": {"formula": "C₁₁H₂₂S", "smiles": "SCCCCCCCCCC=C", "R": "undec-10-enyl"}, "equation": "R–SH → RS* + ½ H₂", "notation": "* marks what is on the face, and a negative energy is downhill from the clean face and the gas. A tilt is from the face's normal, and the thickness runs from the clean face's highest atom to each molecule's highest, both other than H, and is averaged over the cell's molecules. The change of work function is that of the vacuum level over the face, against that under the slab.", "layers": [{"molecules_per_nm²": 5.56, "area_per_molecule_Å²": 18.0, "molecules_in_the_cell": 2, "k_points": "6×9", "energy_of_the_equation_per_molecule_eV": {"rev-vdW-DF2": -1.42, "r²SCAN+rVV10": -1.6, "optB88-vdW": -1.8, "BEEF-vdW": -0.7}, "energy_per_area_in_rev-vdW-DF2_eV_per_nm²": -7.9, "change_of_work_function_eV": {"rev-vdW-DF2": -0.34, "r²SCAN+rVV10": -0.2, "optB88-vdW": -0.3, "BEEF-vdW": -0.1}, "work_function_of_the_clean_slab_eV": {"rev-vdW-DF2": 4.77, "r²SCAN+rVV10": 4.53, "optB88-vdW": 4.79, "BEEF-vdW": 4.65}, "tilt_of_each_tail_degrees": [23, 23], "thickness_Å": 14.9, "gauche_bonds_within_the_cell's_tails": 0, "each_molecule's_bonds_to_the_face_Å": ["S–Ag 2.53, S–Ag 2.55, S–Ag 2.93", "S–Ag 2.51, S–Ag 2.58"], "packings_relaxed_with_the_potential": 80, "DFT's_other_packings_above_it_eV_per_molecule": [0.01, 0.07]}, {"molecules_per_nm²": 4.63, "area_per_molecule_Å²": 21.6, "molecules_in_the_cell": 1, "k_points": "10×10", "energy_of_the_equation_per_molecule_eV": {"rev-vdW-DF2": -1.53, "r²SCAN+rVV10": -1.7, "optB88-vdW": -1.91, "BEEF-vdW": -0.9}, "energy_per_area_in_rev-vdW-DF2_eV_per_nm²": -7.1, "change_of_work_function_eV": {"rev-vdW-DF2": -0.22, "r²SCAN+rVV10": -0.12, "optB88-vdW": -0.23, "BEEF-vdW": 0.0}, "work_function_of_the_clean_slab_eV": {"rev-vdW-DF2": 4.77, "r²SCAN+rVV10": 4.53, "optB88-vdW": 4.8, "BEEF-vdW": 4.65}, "tilt_of_each_tail_degrees": [38], "thickness_Å": 13.0, "gauche_bonds_within_the_cell's_tails": 0, "each_molecule's_bonds_to_the_face_Å": ["S–Ag 2.52, S–Ag 2.53"], "packings_relaxed_with_the_potential": 56, "DFT's_other_packings_above_it_eV_per_molecule": [0.0, 0.01]}, {"molecules_per_nm²": 3.97, "area_per_molecule_Å²": 25.2, "molecules_in_the_cell": 2, "k_points": "4×9", "energy_of_the_equation_per_molecule_eV": {"rev-vdW-DF2": -1.52, "r²SCAN+rVV10": -1.69, "optB88-vdW": -1.88, "BEEF-vdW": -0.96}, "energy_per_area_in_rev-vdW-DF2_eV_per_nm²": -6.0, "change_of_work_function_eV": {"rev-vdW-DF2": -0.46, "r²SCAN+rVV10": -0.37, "optB88-vdW": -0.43, "BEEF-vdW": -0.23}, "work_function_of_the_clean_slab_eV": {"rev-vdW-DF2": 4.8, "r²SCAN+rVV10": 4.55, "optB88-vdW": 4.81, "BEEF-vdW": 4.67}, "tilt_of_each_tail_degrees": [46, 46], "thickness_Å": 12.0, "gauche_bonds_within_the_cell's_tails": 0, "each_molecule's_bonds_to_the_face_Å": ["S–Ag 2.50, S–Ag 2.53", "S–Ag 2.51, S–Ag 2.54, S–Ag 2.86"], "packings_relaxed_with_the_potential": 80, "DFT's_other_packings_above_it_eV_per_molecule": [0.01, 0.02]}], "between_the_densities": {"molecules_per_nm²_with_the_lowest_energy_per_molecule": {"rev-vdW-DF2": 4.63, "r²SCAN+rVV10": 4.63, "optB88-vdW": 4.63, "BEEF-vdW": 3.97}, "one_density_is_within_0.05_eV_of_the_lowest_in_every_method": true, "energy_of_each_added_molecule_eV": {"from 3.97 to 4.63 per nm²": {"rev-vdW-DF2": -1.6, "r²SCAN+rVV10": -1.7, "optB88-vdW": -2.1, "BEEF-vdW": -0.5}, "from 4.63 to 5.56 per nm²": {"rev-vdW-DF2": -0.9, "r²SCAN+rVV10": -1.1, "optB88-vdW": -1.2, "BEEF-vdW": 0.3}}, "note": "An added molecule's energy is a small difference between two layers, which magnifies their errors several times."}, "structure_of_one_layer": {"molecules_per_nm²": 4.63, "cell_Å": [[-4.324, 2.496, 0.0], [0.0, -4.993, 0.0], [0.0, 0.0, 42.0]], "atoms_Å": ["Ag -1.44 -0.83 1.00 held", "Ag 0.00 -1.66 3.35 held", "Ag -2.88 -0.02 5.71", "Ag -1.41 -0.83 8.14", "Ag -2.88 1.66 1.00 held", "Ag -1.44 0.83 3.35 held", "Ag -0.03 -0.01 5.75", "Ag -2.89 1.63 8.00", "Ag 0.00 -3.33 1.00 held", "Ag -2.88 -1.66 3.35 held", "Ag -1.42 -2.51 5.75", "Ag -0.03 -3.31 8.16", "S -2.87 -6.14 10.17", "C -2.66 -4.62 11.20", "C -3.93 -4.26 11.97", "C -4.21 -5.15 13.17", "C -5.50 -4.77 13.89", "C -5.76 -5.56 15.17", "C -7.07 -5.20 15.85", "C -7.30 -5.95 17.17", "C -8.61 -5.57 17.86", "C -8.78 -6.26 19.22", "C -10.05 -5.87 19.92", "C -10.12 -5.25 21.09", "H -1.82 -4.84 11.89", "H -2.34 -3.78 10.56", "H -3.82 -3.21 12.31", "H -4.79 -4.27 11.27", "H -4.27 -6.21 12.85", "H -3.36 -5.09 13.88", "H -5.47 -3.69 14.14", "H -6.35 -4.89 13.20", "H -4.92 -5.40 15.88", "H -5.75 -6.65 14.94", "H -7.10 -4.11 16.04", "H -7.91 -5.41 15.16", "H -7.28 -7.04 16.98", "H -6.45 -5.75 17.85", "H -9.46 -5.82 17.20", "H -8.64 -4.47 18.00", "H -8.76 -7.35 19.07", "H -7.91 -6.01 19.87", "H -10.98 -6.13 19.39", "H -9.21 -4.97 21.64", "H -11.07 -4.98 21.55"]}, "run_times": ["rev-vdW-DF2 relaxation of a molecule in VASP, with the learned potential PET-MAD-S choosing the steps, 4 runs (34 atoms): 273 to 756 s each on 32 vCPUs (AMD EPYC).", "single points of a molecule in VASP, in rev-vdW-DF2, optB88-vdW, BEEF-vdW (34 atoms): 406 s on 32 vCPUs (AMD EPYC).", "single points of a molecule in VASP, in r²SCAN+rVV10 (34 atoms): 473 s on 32 vCPUs (Intel Xeon).", "rev-vdW-DF2 relaxation of a molecule in VASP, with the learned potential PET-MAD-S choosing the steps (2 atoms): 160 s on 8 vCPUs (AMD EPYC).", "single points of a molecule in VASP, in rev-vdW-DF2, optB88-vdW, BEEF-vdW (2 atoms): 206 s on 8 vCPUs (AMD EPYC).", "single points of a molecule in VASP, in r²SCAN+rVV10 (2 atoms): 183 s on 8 vCPUs (AMD EPYC).", "search over packings with the learned potential PET-MAD-S and D3, 2 runs (86 to 94 atoms): 305 to 423 s each on 32 vCPUs (AMD EPYC, Intel Xeon).", "rev-vdW-DF2 relaxation in VASP, with the learned potential PET-MAD-S choosing the steps, 7 runs (86 to 94 atoms): 1,309 to 8,432 s each on 32 vCPUs (AMD EPYC).", "rev-vdW-DF2 relaxation in VASP, with the learned potential PET-MAD-S choosing the steps, 9 runs (12 to 45 atoms): 320 to 2,232 s each on 16 vCPUs (AMD EPYC, Intel Xeon).", "single points in VASP, in rev-vdW-DF2, optB88-vdW, BEEF-vdW, 2 runs (86 to 94 atoms): 1,975 to 2,484 s each on 32 vCPUs (AMD EPYC).", "single points in VASP, in r²SCAN+rVV10, 6 runs (12 to 94 atoms): 1,378 to 3,966 s each on 32 vCPUs (AMD EPYC, Intel Xeon).", "single points in VASP, in rev-vdW-DF2, with spin, 2 runs (86 to 94 atoms): 862 to 925 s each on 32 vCPUs (AMD EPYC).", "single points in VASP, in rev-vdW-DF2, optB88-vdW, BEEF-vdW, 4 runs (12 to 45 atoms): 1,511 to 2,822 s each on 16 vCPUs (AMD EPYC, Intel Xeon).", "search over packings with the learned potential PET-MAD-S and D3 (45 atoms): 121 s on 16 vCPUs (Intel Xeon).", "single points in VASP, in rev-vdW-DF2, with spin (45 atoms): 496 s on 16 vCPUs (AMD EPYC)."]}